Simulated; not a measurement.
{"material": "Fm-3m CoO(100) on Fd-3m MgAl₂O₄(100)", "family": "junctions of semiconductors and insulators", "design": {"substrate": "MgAl2O4", "film": "CoO", "fit": 1}, "method": "One abrupt interface between two stoichiometric slabs in vacuum, at 0 K, with the film strained to the substrate. Indices are on the axes of each space group's standard setting. Each crystal was relaxed beforehand in r²SCAN+rVV10 in VASP. The learned potential PET-MAD ranked its faces and endings, and with D3 chose the arrangement, and but for magnetic metals and some other magnets set the film's thinning and inner displacements and each slab's far face, which DFT holds as they are. r²SCAN+rVV10 in our DFT code (PAW, 480 eV, dipole correction) relaxed up to 6 Å on each side of the interface, and the same atoms of each slab alone, for up to three pairs of endings. The values are those of the pair with the highest work of separation less the cost of its two cuts, which is the potential's less what the bare slabs gain in DFT. That pair's bare substrate is then looked up in a table, made once beforehand, of the slabs that this library's calculations relaxed for the same cut of that face. The lowest in the same cell and on the same k-mesh is taken, unless one on another mesh, or in a smaller cell that tiles this one, is clearly lower. Any with more paired anions is passed over. The table's slab is run as it stands, in this cell and on this k-mesh, and here it's 0.81 J/m² lower than the search's own. So the work of separation, the substrate's bare levels and the dipole are that slab's. The bare film is the search's own, and may not be its lowest. The field that carries the joined cell's band edges to the interface is still fitted with the search's own slab. Band edges are those of the unstrained bulk crystals in HSE06, plus any spin–orbit shift, lined up by the atoms' potentials in each slab's middle, and followed to the interface along any field there.", "check_against_measurements": {"summary": "The valence offsets were compared with published measurements on 103 pairs, whatever face was measured, and the conduction offsets on 40, many of them derived from measured gaps. They were 0.91 and 0.93 eV off (root mean square). Half of the valence offsets were within 0.38 eV, but 19 missed by over 1 eV, and the worst by 3.9 eV. Sorted afterwards, those with a face that is said to be made neutral by a partly filled plane, or with a warning of a field, did no better than predicting no change, and those with a gap of over 6 eV were about 1.2 eV off. The work and the dipole are unchecked. About a fifth of the library was added after this comparison: most of its magnets, ordered alloys and semimetals, every crystal of over 24 atoms, and those with Pr, Nd or a noble gas.", "properties": {"valence offset": {"bar": "missed, with a mean error in a change of 0.92 eV, against a bar of 0.35 and 1.76 for predicting no change", "least_change_taken_as_resolved": "0.95 eV"}, "conduction offset": {"bar": "missed, with a mean error in a change of 0.70 eV, against a bar of 0.35 and 1.42 for predicting no change", "least_change_taken_as_resolved": "0.95 eV"}}}, "known_limit": "Our DFT code often warns that a k-mesh, which is shifted off Γ, lacks the crystal's symmetry. For 107 bulk crystals with that warning, the HSE06 gaps were within 0.1 eV of VASP's. Its effect on the slabs is untested.", "warnings": ["HSE06 can miss a magnet's gap by over 1 eV. It makes those of iron(III)'s and chromium(III)'s oxides too wide, and those of manganese(II)'s compounds too narrow.", "Nothing tests how far the two crystals would react in time, or whether this interface could be grown. Other faces, endings or oxygen contents can give very different values."], "caution": "Some of these results are doubtful; see the notes after them.", "substrate": {"formula": "MgAl2O4", "space_group": "Fd-3m", "lattice_lengths_A": [8.062, 8.062, 8.062], "face": "(100)", "cells_in_the_ending": 1, "outer_planes_before_relaxing": "AlO₂, Mg at 1.1 Å, Al₂O₄ at 2.1 Å (the cut goes through a plane of Al₂O₄, and leaves it partly filled, with AlO₂)", "on_the_relaxed_bare_face": "each element's outermost atom lies at a depth of 0.0 Å for O, 1.0 Å for Al and 1.2 Å for Mg", "hse06_gap_eV": 7.27, "r2scan_rvv10_gap_without_spin_orbit_coupling_eV": 6.22, "spin_orbit_coupling_included": false, "bare_ionisation_energy_eV": 8.99, "bare_electron_affinity_eV": 1.72}, "film": {"formula": "CoO", "space_group": "Fm-3m", "lattice_lengths_A": [4.215, 4.215, 4.215], "face": "(100)", "cells_in_the_ending": 1, "outer_planes_before_relaxing": "Co₂O₂, Co₂O₂ at 2.1 Å", "on_the_relaxed_bare_face": "each element's outermost atom lies at a depth of 0.0 Å for O and 0.0 Å for Co", "space_group_note": "The group is that without the spins. The cell was relaxed in a magnetic order of lower symmetry.", "note": "The lattice lengths are the unstrained crystal's, and the bare levels the strained film's.", "hse06_gap_eV": 3.61, "r2scan_rvv10_gap_without_spin_orbit_coupling_eV": 0.82, "spin_orbit_coupling_included": false, "bare_ionisation_energy_eV": 5.22, "bare_electron_affinity_eV": 1.61}, "fit": "2 cells of CoO(100) on 1 of MgAl₂O₄(100), with [011] along [011], in 32.5 Å² and 151 atoms; the film is strained by −4.3% and −4.4% in the plane and +3.0% along its normal", "values": {"valence_offset_eV": null, "conduction_offset_eV": null, "work_of_separation_J_per_m2": null, "shortest_distance_across_A": null, "interface_dipole_eV": null, "alignment": null}, "standard_errors": {}, "definitions": {"valence_offset_eV": "The film's valence edge less the substrate's.", "conduction_offset_eV": "The film's conduction edge less the substrate's.", "work_of_separation_J_per_m2": "The energy to part the interface into two relaxed slabs, with the film still strained.", "shortest_distance_across_A": "The shortest distance between an atom of the substrate and one of the film.", "interface_dipole_eV": "How far joining raises the film's levels against the substrate's, from where a common vacuum level puts them."}, "search": ["MgAl₂O₄ ends, before relaxing and in one cell of its face, in AlO₂, Mg at 1.1 Å, Al₂O₄ at 2.1 Å (the cut goes through a plane of Al₂O₄, and leaves it partly filled, with AlO₂)", "CoO ends, before relaxing and in one cell of its face, in Co₂O₂, Co₂O₂ at 2.1 Å", "the potential has no spin, and was given Mg in place of Co"], "other_endings": [], "bonding": null, "magnetism": ["bulk CoO is antiferromagnetic, with 2.6 µB on Co, which came lowest from 3 collinear starts in VASP's r²SCAN before it was relaxed; longer and non-collinear orders weren't tried, and the real crystal's may differ", "in our DFT code's spheres, which differ from VASP's, its magnetic atoms nearest the interface have 2.4 to 2.5 µB on Co, against 2.4 µB on Co at the bare face; inside the slab they have 2.4 µB on Co", "CoO's cells are counted as magnetic ones, and its slab's moments needn't cancel", "with spins started as in the bulk, the joined cell has 0.0 µB, and its parts 0.0"], "moments_of_the_structures_atoms_bohr_magnetons": [-0.0, -0.0, -0.0, -0.0, 0.0, -0.0, -0.0, 0.0, -0.0, -0.0, 0.0, 0.0, -0.0, -0.0, 0.0, 0.0, -0.0, 0.0, -0.0, 0.0, 0.0, 0.0, 0.0, -0.0, -0.0, -0.0, -0.0, -0.0, -0.0, 0.0, 0.0, 0.0, -0.0, -0.0, -0.0, -0.0, -0.0, -0.0, -0.0, -0.0, -0.0, 0.0, -0.0, -0.0, -0.0, -0.0, -0.0, 0.0, 0.0, -0.0, -0.0, -0.0, 0.0, -0.0, 0.0, 0.0, 0.0, -0.0, -0.0, -0.0, 0.05, 0.0, -0.05, 2.42, 0.04, -2.42, -0.04, 2.44, -0.01, -2.44, 0.01, 2.43, 0.0, -2.43, -0.0, 2.44, -0.0, -2.44, 0.0, 2.44, 0.0, -2.44, -0.0, 2.44, -0.0, -2.44, 0.0, 2.44, 0.0, -2.44, -0.0, 2.44, -0.0, -2.44, 0.0, 2.44, 0.01, -2.46, 0.01, 2.39, -0.04, -2.44, -0.03, 2.36, -0.02, -2.47, 0.02, 2.42, 0.04, -2.42, -0.04, 2.44, -0.01, -2.44, 0.01, 2.43, 0.0, -2.43, -0.0, 2.44, -0.0, -2.44, 0.0, 2.44, 0.0, -2.44, -0.0, 2.44, -0.0, -2.44, 0.0, 2.44, 0.0, -2.44, -0.0, 2.44, -0.0, -2.44, 0.0, 2.43, 0.0, -2.42, 0.01, 2.46, 0.04, -2.46, 0.03, 2.43, -0.04, -2.38, 0.04], "structure": {"cell_A": [[5.7, 0.0, 0.0], [0.0, 5.7, 0.0], [0.0, 0.0, 56.0]], "symbols": "O Al O Mg O O Al Al O O Mg O O Al Al O O Mg O O Al Al O O Mg O O Al Al O O Mg O O Al Al O O Mg O O Al Al O O Mg O O Al Al O O Mg O O Al Al O O Mg O Al O Co O Co O Co O Co O Co O Co O Co O Co O Co O Co O Co O Co O Co O Co O Co O Co O Co O Co O Co O Co O Co O Co O Co O Co O Co O Co O Co O Co O Co O Co O Co O Co O Co O Co O Co O Co O Co O Co O Co O Co O Co O Co O Co O Co O", "substrate_atoms": 63, "positions_from_the_learned_potential_A": [[1.28, 3.2, 6.73], [5.66, 3.94, 7.36], [4.09, 4.57, 7.28], [2.75, 3.1, 7.9], [5.61, 1.12, 8.97], [0.09, 4.37, 9.1], [4.18, 5.61, 9.01], [1.35, 0.05, 9.34], [2.71, 4.44, 9.35], [2.79, 1.27, 9.08], [0.01, 2.7, 10.14], [1.56, 0.08, 11.14], [4.09, 0.01, 11.02], [2.87, 1.45, 11.16], [2.83, 4.28, 11.18], [4.12, 2.85, 11.26], [1.57, 2.84, 11.29], [5.64, 5.7, 12.19], [2.85, 4.12, 13.08], [2.85, 1.58, 13.08], [1.43, 2.85, 13.19], [4.28, 2.85, 13.19], [0.0, 1.58, 13.29], [5.7, 4.12, 13.29], [2.85, -0.0, 14.19], [4.43, 2.85, 15.09], [1.27, 2.85, 15.09], [-0.0, 4.28, 15.2], [-0.0, 1.43, 15.2], [1.27, -0.0, 15.31], [4.43, -0.0, 15.31], [2.85, 2.85, 16.21], [5.7, 1.27, 17.11], [5.7, 4.43, 17.11], [4.28, -0.0, 17.22], [1.43, -0.0, 17.22], [2.85, 4.43, 17.33], [2.85, 1.27, 17.33], [5.7, 2.85, 18.23], [1.58, -0.0, 19.12], [4.12, -0.0, 19.12], [2.85, 1.43, 19.23], [2.85, 4.28, 19.23], [4.12, 2.85, 19.34], [1.58, 2.85, 19.34], [5.7, 5.66, 20.22], [2.85, 4.12, 21.14], [2.86, 1.58, 21.18], [1.43, 2.88, 21.23], [4.28, 2.87, 21.22], [0.01, 1.59, 21.26], [0.01, 4.12, 21.4], [2.88, 5.65, 22.28], [4.45, 2.81, 23.2], [1.26, 2.81, 23.14], [5.66, 4.27, 23.42], [5.69, 1.37, 23.05], [1.29, 0.1, 23.5], [4.5, 0.05, 23.31], [2.85, 2.24, 24.08], [0.27, 4.28, 25.23], [1.41, 5.6, 25.43], [2.57, 1.16, 25.54], [5.61, 1.24, 49.26], [1.33, 5.52, 49.27], [5.61, 4.09, 49.26], [1.33, 2.67, 49.27], [1.33, 5.52, 47.13], [5.61, 4.09, 47.11], [1.33, 2.67, 47.13], [5.61, 1.24, 47.11], [5.61, 4.09, 44.99], [1.33, 2.67, 44.97], [5.61, 1.24, 44.99], [1.33, 5.52, 44.97], [1.34, 2.67, 42.85], [5.61, 1.24, 42.85], [1.34, 5.52, 42.85], [5.61, 4.09, 42.85], [5.61, 1.24, 40.67], [1.34, 5.51, 40.67], [5.61, 4.09, 40.67], [1.34, 2.66, 40.67], [1.34, 5.51, 38.5], [5.61, 4.09, 38.5], [1.34, 2.66, 38.5], [5.61, 1.24, 38.5], [5.61, 4.08, 36.33], [1.34, 2.66, 36.33], [5.61, 1.23, 36.33], [1.34, 5.51, 36.33], [1.34, 2.65, 34.16], [5.61, 1.23, 34.16], [1.34, 5.5, 34.16], [5.61, 4.08, 34.16], [5.61, 1.23, 32.01], [1.34, 5.51, 32.05], [5.6, 4.08, 32.01], [1.34, 2.65, 32.05], [1.33, 5.5, 29.96], [5.62, 4.09, 29.96], [1.32, 2.66, 29.82], [5.62, 1.21, 29.87], [2.77, 4.06, 27.81], [1.32, 2.67, 27.77], [2.8, 1.28, 27.49], [1.32, 5.49, 27.31], [2.76, 1.24, 49.26], [4.18, 5.52, 49.27], [2.76, 4.09, 49.26], [4.18, 2.67, 49.27], [4.18, 5.52, 47.13], [2.76, 4.09, 47.11], [4.18, 2.67, 47.13], [2.76, 1.24, 47.11], [2.76, 4.09, 44.99], [4.18, 2.67, 44.97], [2.76, 1.24, 44.99], [4.18, 5.52, 44.97], [4.19, 2.67, 42.85], [2.76, 1.24, 42.85], [4.19, 5.52, 42.85], [2.76, 4.09, 42.85], [2.76, 1.24, 40.67], [4.19, 5.51, 40.67], [2.76, 4.09, 40.67], [4.19, 2.66, 40.67], [4.19, 5.51, 38.5], [2.76, 4.09, 38.5], [4.19, 2.66, 38.5], [2.76, 1.24, 38.5], [2.76, 4.08, 36.33], [4.19, 2.66, 36.33], [2.76, 1.23, 36.33], [4.19, 5.51, 36.33], [4.19, 2.65, 34.16], [2.76, 1.23, 34.16], [4.19, 5.5, 34.16], [2.76, 4.08, 34.16], [2.76, 1.23, 32.0], [4.18, 5.51, 32.05], [2.76, 4.07, 32.01], [4.18, 2.65, 32.03], [4.19, 5.49, 29.82], [2.74, 4.09, 29.87], [4.19, 2.66, 29.83], [2.75, 1.22, 29.89], [5.56, 4.02, 27.24], [4.19, 2.66, 27.72], [5.59, 1.24, 27.79], [4.19, 5.49, 27.74]], "relaxed_positions_A": [[1.28, 3.2, 6.73], [5.66, 3.94, 7.36], [4.09, 4.57, 7.28], [2.75, 3.1, 7.9], [5.61, 1.12, 8.97], [0.09, 4.37, 9.1], [4.18, 5.61, 9.01], [1.35, 0.05, 9.34], [2.71, 4.44, 9.35], [2.79, 1.27, 9.08], [0.01, 2.7, 10.14], [1.56, 0.08, 11.14], [4.09, 0.01, 11.02], [2.87, 1.45, 11.16], [2.83, 4.28, 11.18], [4.12, 2.85, 11.26], [1.57, 2.84, 11.29], [5.64, 5.7, 12.19], [2.85, 4.12, 13.08], [2.85, 1.58, 13.08], [1.43, 2.85, 13.19], [4.28, 2.85, 13.19], [0.0, 1.58, 13.29], [5.7, 4.12, 13.29], [2.85, 0.0, 14.19], [4.43, 2.85, 15.09], [1.27, 2.85, 15.09], [0.0, 4.28, 15.2], [0.0, 1.43, 15.2], [1.27, 0.0, 15.31], [4.43, 0.0, 15.31], [2.85, 2.85, 16.21], [5.7, 1.27, 17.11], [5.7, 4.43, 17.11], [4.28, 0.0, 17.22], [1.43, 0.0, 17.22], [2.85, 4.43, 17.33], [2.85, 1.27, 17.33], [5.7, 2.85, 18.23], [1.58, 0.0, 19.12], [4.12, 0.0, 19.12], [2.85, 1.43, 19.23], [2.85, 4.28, 19.23], [4.12, 2.85, 19.34], [1.58, 2.85, 19.34], [5.7, 5.65, 20.24], [2.85, 4.13, 21.16], [2.86, 1.57, 21.15], [1.43, 2.85, 21.24], [4.27, 2.87, 21.25], [-0.01, 1.58, 21.27], [0.0, 4.09, 21.39], [2.89, 5.69, 22.33], [4.43, 2.78, 23.23], [1.27, 2.76, 23.12], [5.69, 4.23, 23.4], [5.67, 1.34, 23.07], [1.29, 0.07, 23.48], [4.53, -0.03, 23.33], [2.79, 2.56, 24.3], [0.46, 4.16, 25.18], [1.46, 5.6, 25.39], [2.61, 1.18, 25.52], [5.61, 1.29, 49.42], [1.33, 5.57, 49.42], [5.61, 4.14, 49.42], [1.33, 2.72, 49.42], [1.33, 5.57, 47.28], [5.61, 4.14, 47.26], [1.33, 2.72, 47.28], [5.61, 1.29, 47.26], [5.61, 4.14, 45.14], [1.33, 2.72, 45.12], [5.61, 1.29, 45.14], [1.33, 5.57, 45.12], [1.33, 2.72, 43.0], [5.61, 1.29, 43.0], [1.33, 5.57, 43.0], [5.61, 4.14, 43.0], [5.61, 1.29, 40.83], [1.33, 5.57, 40.83], [5.61, 4.14, 40.83], [1.33, 2.72, 40.83], [1.33, 5.56, 38.65], [5.61, 4.14, 38.65], [1.33, 2.71, 38.65], [5.61, 1.29, 38.65], [5.61, 4.13, 36.48], [1.33, 2.71, 36.48], [5.61, 1.28, 36.48], [1.33, 5.56, 36.48], [1.33, 2.7, 34.31], [5.61, 1.28, 34.31], [1.33, 5.56, 34.31], [5.61, 4.13, 34.31], [5.61, 1.25, 32.1], [1.35, 5.53, 32.12], [5.61, 4.1, 32.12], [1.34, 2.66, 32.11], [1.35, 5.46, 29.94], [5.62, 4.09, 30.05], [1.32, 2.65, 29.84], [5.64, 1.2, 29.89], [2.7, 4.09, 27.77], [1.28, 2.67, 27.74], [2.77, 1.27, 27.52], [1.28, 5.48, 27.21], [2.76, 1.29, 49.42], [4.18, 5.57, 49.42], [2.76, 4.14, 49.42], [4.18, 2.72, 49.42], [4.18, 5.57, 47.28], [2.76, 4.14, 47.26], [4.18, 2.72, 47.28], [2.76, 1.29, 47.26], [2.76, 4.14, 45.14], [4.18, 2.72, 45.12], [2.76, 1.29, 45.14], [4.18, 5.57, 45.12], [4.18, 2.72, 43.0], [2.76, 1.29, 43.0], [4.18, 5.57, 43.0], [2.76, 4.14, 43.0], [2.76, 1.29, 40.83], [4.18, 5.57, 40.83], [2.76, 4.14, 40.83], [4.18, 2.72, 40.83], [4.18, 5.56, 38.65], [2.76, 4.14, 38.65], [4.18, 2.71, 38.65], [2.76, 1.29, 38.65], [2.76, 4.13, 36.48], [4.18, 2.71, 36.48], [2.76, 1.28, 36.48], [4.18, 5.56, 36.48], [4.18, 2.7, 34.31], [2.76, 1.28, 34.31], [4.18, 5.56, 34.31], [2.76, 4.13, 34.31], [2.76, 1.25, 32.08], [4.17, 5.53, 32.09], [2.76, 4.09, 32.11], [4.18, 2.66, 32.09], [4.2, 5.47, 29.85], [2.76, 4.06, 29.87], [4.21, 2.65, 29.88], [2.76, 1.18, 29.78], [5.5, 3.92, 27.08], [4.19, 2.66, 27.8], [5.56, 1.17, 27.74], [4.2, 5.42, 27.65]], "largest_force_eV_per_A": 0.06}, "notes_on_the_results": {"warnings": ["MgAl₂O₄'s bare levels, and so the dipole, are those of its partly filled plane, and may be far from a real surface's. So may the line-up, where the crystals hardly bond.", "In the slab of CoO, the elements' potentials have shifted from the bulk's by amounts that differ by 0.36 eV, and their mean places its edges.", "CoO's d shells can be filled in several ways of nearly equal energy, and no lower one was sought, in the bulk or in a slab. Its gap and the work are less sure for that.", "Alone, the slab of MgAl₂O₄ has rearranged, moving an atom of O by 2.8 Å. Its bare levels are that slab's, and the work is measured against it.", "The method joins the film to the table's slab again only where under 0.5 J/m² of work is left, so this joined cell is the search's own, and may not be the lowest. A lower one would have a higher work, and could have another line-up and dipole.", "The comparison with measurements had each search's own bare slabs and joined cell, so it doesn't test a work that is found this way."], "why_null": "Values of valence_offset_eV, conduction_offset_eV, work_of_separation_J_per_m2, shortest_distance_across_A, interface_dipole_eV, alignment and bonding that aren't known to be sound are left out."}, "run_times": ["structure search with the learned potential PET-MAD and D3 (151 atoms): 439 s on 16 vCPUs (Intel Xeon).", "r²SCAN+rVV10 potentials and edges of a bulk crystal in our DFT code, 2 runs (4 to 14 atoms): 4 to 25 s each on 16 vCPUs (AMD EPYC).", "HSE06 band edges of a bulk crystal in our DFT code, 2 runs (4 to 14 atoms): 11 to 16 s each on 16 vCPUs (Intel Xeon).", "r²SCAN+rVV10 relaxation of a slab in our DFT code, 4 runs (63 to 151 atoms): 46 to 3,777 s each on 16 vCPUs (AMD EPYC, Intel Xeon).", "r²SCAN+rVV10 single point of a slab in our DFT code, 3 runs (63 to 151 atoms): 26 to 966 s each on 16 vCPUs (AMD EPYC, Intel Xeon).", "r²SCAN+rVV10 single point of the table's slab in our DFT code (63 atoms): 21 s on 16 vCPUs (AMD EPYC).", "HSE06 band edges of MgAl₂O₄, at listed points and over the zone, in our DFT code (14 atoms): 17 s on 16 vCPUs (AMD EPYC).", "HSE06 band edges of CoO, at listed points and over the zone, in our DFT code (4 atoms): 13 s on 16 vCPUs (Intel Xeon)."]}